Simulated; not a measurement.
{"series": "Adsorption of compounds of Al on bare monoclinic HfO₂(-111)", "what_changes": "the ligands", "about": "These values are gathered from the members' own records, and the series may have further members that aren't given here. A pair of members is compared in the methods that have both. The methods disagree on it if two put it in opposite orders, each by more than any stated margin, and it's otherwise too close to tell if one is within that margin. Signs are counted likewise. A percentage is null where the mean size is within the margin. Agreement between methods doesn't show that they're right.", "quantities": [{"quantity": "adsorption energy, in eV", "methods_and_checks": ["Plane-wave PAW DFT, with one adsorbate in a periodic slab's cell. A learned potential proposed the poses, r²SCAN+rVV10 relaxed the best, and the other functionals took its lowest structure, which they relaxed again on metals and left as it was elsewhere, so another form may be lower in them. Each value is for the lowest structure found in which the adsorbate stays whole, counted from the clean slab and the free adsorbate, and is negative for binding. A member that reacted in every start, or in effect in its lowest structure, is missing. Reactions weren't searched for and no barrier was calculated, so a member with no remark on a lower product may be only metastable too. Members can also differ in their cell, as each one's coverage shows, and unlike surfaces in their slab's thickness and in how fully they're ended."], "members": [{"member": "AlCl3", "note": "0.8 per nm²; Al bonded to the surface's O at 1.74 Å; counted from the monomer, though its vapour can be largely dimers; its class is unchecked against measurements", "r²SCAN+rVV10": -3.6, "rev-vdW-DF2": -3.15, "RPBE-D3": -2.93, "HSE06-D3": -3.79, "ωB97M-V": -3.7}, {"member": "AlMeCl2", "note": "0.8 per nm²; Al bonded to the surface's O at 1.75 Å; counted from the monomer, though its vapour can be largely dimers; its class is unchecked against measurements", "r²SCAN+rVV10": -3.44, "rev-vdW-DF2": -3.01, "RPBE-D3": -2.76, "HSE06-D3": -3.6, "ωB97M-V": -3.53}, {"member": "AlHMe2", "note": "0.8 per nm²; Al bonded to the surface's O at 1.79 Å; counted from the monomer, though its vapour can be largely dimers; its class is unchecked against measurements", "r²SCAN+rVV10": -2.8, "rev-vdW-DF2": -2.41, "RPBE-D3": -2.27, "HSE06-D3": -2.91, "ωB97M-V": -2.82}, {"member": "AlMe2Cl", "note": "0.8 per nm²; Al bonded to the surface's O at 1.76 Å; counted from the monomer, though its vapour can be largely dimers; its class is unchecked against measurements", "r²SCAN+rVV10": -2.94, "rev-vdW-DF2": -2.51, "RPBE-D3": -2.32, "HSE06-D3": -3.08, "ωB97M-V": -3.0}, {"member": "AlMe3", "note": "0.8 per nm²; Al bonded to the surface's O at 1.79 Å; counted from the monomer, though its vapour can be largely dimers; its class is unchecked against measurements", "r²SCAN+rVV10": -2.38, "rev-vdW-DF2": -1.98, "RPBE-D3": -1.87, "HSE06-D3": -2.49, "ωB97M-V": -2.42}, {"member": "AlMe2(OiPr)", "note": "0.8 per nm²; O bonded to the surface's Hf at 2.18 Å; counted from the monomer, though its vapour can be largely dimers; its class is unchecked against measurements", "r²SCAN+rVV10": -3.51, "rev-vdW-DF2": -2.98, "RPBE-D3": -2.81, "HSE06-D3": -3.62, "ωB97M-V": -3.61}, {"member": "AlEt3", "note": "0.8 per nm²; Al bonded to the surface's O at 1.78 Å; counted from the monomer, though its vapour can be largely dimers; its class is unchecked against measurements", "r²SCAN+rVV10": -2.72, "rev-vdW-DF2": -2.23, "RPBE-D3": -2.16, "HSE06-D3": -2.86, "ωB97M-V": -2.79}, {"member": "Al(NMe2)3", "note": "0.8 per nm²; N bonded to the surface's Hf at 2.32 Å; counted from the monomer, though its vapour can be largely dimers; its class is unchecked against measurements", "r²SCAN+rVV10": -4.24, "rev-vdW-DF2": -3.69, "RPBE-D3": -3.59, "HSE06-D3": -4.42, "ωB97M-V": -4.43}], "agreement": {"margin": 0.05, "all methods": {"on_each_member's_sign": {"agree": 8, "disagree": 0}, "on_each_pair's_order": {"agree": 25, "disagree": 0, "too_close_to_tell": 3}}, "rev-vdW-DF2 against r²SCAN+rVV10": {"on_each_member's_sign": {"agree": 8, "disagree": 0}, "on_each_pair's_order": {"agree": 27, "disagree": 0, "too_close_to_tell": 1}, "mean_difference": 0.459, "mean_absolute_difference_as_percent_of_the_mean_size": 14.3, "mean_absolute_difference_in_changes_between_members_as_percent_of_their_mean_size": 9.8}, "RPBE-D3 against r²SCAN+rVV10": {"on_each_member's_sign": {"agree": 8, "disagree": 0}, "on_each_pair's_order": {"agree": 26, "disagree": 0, "too_close_to_tell": 2}, "mean_difference": 0.615, "mean_absolute_difference_as_percent_of_the_mean_size": 19.2, "mean_absolute_difference_in_changes_between_members_as_percent_of_their_mean_size": 12.2}, "HSE06-D3 against r²SCAN+rVV10": {"on_each_member's_sign": {"agree": 8, "disagree": 0}, "on_each_pair's_order": {"agree": 26, "disagree": 0, "too_close_to_tell": 2}, "mean_difference": -0.143, "mean_absolute_difference_as_percent_of_the_mean_size": 4.4, "mean_absolute_difference_in_changes_between_members_as_percent_of_their_mean_size": 5.3}, "ωB97M-V against r²SCAN+rVV10": {"on_each_member's_sign": {"agree": 8, "disagree": 0}, "on_each_pair's_order": {"agree": 27, "disagree": 0, "too_close_to_tell": 1}, "mean_difference": -0.0837, "mean_absolute_difference_as_percent_of_the_mean_size": 2.6, "mean_absolute_difference_in_changes_between_members_as_percent_of_their_mean_size": 8.1}}}]}